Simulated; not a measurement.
{"series": "Light impurities in Al₃Sc, at Al vacancies", "what_changes": "the guest", "about": "These values are gathered from the members' own records, and the series may have further members that aren't given here. A pair of members is compared in the methods that have both. The methods disagree on it if two put it in opposite orders, each by more than any stated margin, and it's otherwise too close to tell if one is within that margin. Signs are counted likewise. A percentage is null where the mean size is within the margin. Agreement between methods doesn't show that they're right.", "quantities": [{"quantity": "the static solution energy from the guest's element, with the removed atom going to its own pure element, in eV", "methods_and_checks": ["Calculated in VASP, in an ideal crystal, at r²SCAN's structures, which began from learned potentials' searches. The other methods are single points. We found no sound measurement for this sort of guest and host, so these values are unchecked."], "members": [{"member": "H", "note": "The guest's element is taken as H₂ gas.", "r²SCAN": 1.6, "r²SCAN+rVV10": 1.62, "PBEsol": 1.53, "RPBE": 1.59}, {"member": "He", "note": "The guest's element is taken as He gas.", "r²SCAN": 2.87, "r²SCAN+rVV10": 2.91, "PBEsol": 2.83, "RPBE": 2.7}, {"member": "B", "note": "The guest's element is taken as α-rhombohedral B.", "r²SCAN": 2.31, "r²SCAN+rVV10": 2.3, "PBEsol": 2.29, "RPBE": 2.22}, {"member": "C", "note": "The guest's element is taken as diamond, which is not its standard state.", "r²SCAN": 2.36, "r²SCAN+rVV10": 2.45, "PBEsol": 2.59, "RPBE": 2.21}, {"member": "N", "note": "The guest's element is taken as N₂ gas.", "r²SCAN": 0.19, "r²SCAN+rVV10": 0.14, "PBEsol": 0.25, "RPBE": 0.59}, {"member": "O", "note": "The guest's element is taken as O₂ gas.", "r²SCAN": -1.89, "r²SCAN+rVV10": -1.93, "PBEsol": -1.77, "RPBE": -1.46}, {"member": "F", "note": "The guest's element is taken as F₂ gas.", "r²SCAN": -1.77, "r²SCAN+rVV10": -1.79, "PBEsol": -1.48, "RPBE": -1.42}, {"member": "P", "note": "The guest's element is taken as P₂ gas, which is not its standard state.", "r²SCAN": -0.57, "r²SCAN+rVV10": -0.77, "PBEsol": -0.95, "RPBE": -0.3}, {"member": "S", "note": "The guest's element is taken as S₂ gas, which is not its standard state.", "r²SCAN": 0.06, "r²SCAN+rVV10": -0.12, "PBEsol": -0.31, "RPBE": 0.24}, {"member": "Cl", "note": "The guest's element is taken as Cl₂ gas.", "r²SCAN": 1.46, "r²SCAN+rVV10": 1.31, "PBEsol": 1.23, "RPBE": 1.56}, {"member": "Ar", "note": "The guest's element is taken as Ar gas. Its own record lists a doubt.", "r²SCAN": 5.81, "r²SCAN+rVV10": 5.69, "PBEsol": 5.43, "RPBE": 5.71}, {"member": "Br", "note": "The guest's element is taken as Br₂ gas, which is not its standard state.", "r²SCAN": 2.08, "r²SCAN+rVV10": 1.9, "PBEsol": 1.67, "RPBE": 2.13}, {"member": "I", "note": "The guest's element is taken as I₂ gas, which is not its standard state. In the lowest interstitial at least one of the host's atoms has left its own site, which may take a high barrier. The values assume that such an atom stays near, though it may go off altogether and leave the guest with a vacancy. Its own record lists a doubt.", "r²SCAN": 3.09, "r²SCAN+rVV10": 2.85, "PBEsol": 2.5, "RPBE": 3.11}], "agreement": {"margin": 0.03, "all methods": {"on_each_member's_sign": {"agree": 12, "disagree": 1}, "on_each_pair's_order": {"agree": 74, "disagree": 2, "too_close_to_tell": 2}}, "r²SCAN+rVV10 against r²SCAN": {"on_each_member's_sign": {"agree": 12, "disagree": 1}, "on_each_pair's_order": {"agree": 77, "disagree": 1}, "mean_difference": -0.08, "mean_absolute_difference_as_percent_of_the_mean_size": 5.1, "mean_absolute_difference_in_changes_between_members_as_percent_of_their_mean_size": 5.0}, "PBEsol against r²SCAN": {"on_each_member's_sign": {"agree": 12, "disagree": 1}, "on_each_pair's_order": {"agree": 76, "disagree": 2}, "mean_difference": -0.138, "mean_absolute_difference_as_percent_of_the_mean_size": 12.2, "mean_absolute_difference_in_changes_between_members_as_percent_of_their_mean_size": 13.2}, "RPBE against r²SCAN": {"on_each_member's_sign": {"agree": 13, "disagree": 0}, "on_each_pair's_order": {"agree": 76, "disagree": 0, "too_close_to_tell": 2}, "mean_difference": 0.0985, "mean_absolute_difference_as_percent_of_the_mean_size": 8.9, "mean_absolute_difference_in_changes_between_members_as_percent_of_their_mean_size": 10.1}}}, {"quantity": "the static binding energy of an interstitial guest to the vacancy, positive where they attract, in eV", "methods_and_checks": ["Calculated in VASP, in an ideal crystal, at r²SCAN's structures, which began from learned potentials' searches. The other methods are single points. We found no sound measurement for this sort of guest and host, so these values are unchecked."], "members": [{"member": "H", "r²SCAN": 0.64, "r²SCAN+rVV10": 0.65, "PBEsol": 0.6, "RPBE": 0.59}, {"member": "He", "r²SCAN": 1.7, "r²SCAN+rVV10": 1.71, "PBEsol": 1.54, "RPBE": 1.62}, {"member": "B", "r²SCAN": 0.78, "r²SCAN+rVV10": 0.87, "PBEsol": 0.87, "RPBE": 0.58}, {"member": "C", "r²SCAN": 0.11, "r²SCAN+rVV10": 0.11, "PBEsol": 0.07, "RPBE": 0.11}, {"member": "N", "r²SCAN": 0.7, "r²SCAN+rVV10": 0.69, "PBEsol": 0.62, "RPBE": 0.66}, {"member": "O", "r²SCAN": 0.36, "r²SCAN+rVV10": 0.38, "PBEsol": 0.47, "RPBE": 0.32}, {"member": "F", "r²SCAN": 1.21, "r²SCAN+rVV10": 1.22, "PBEsol": 1.18, "RPBE": 1.17}, {"member": "P", "r²SCAN": 3.03, "r²SCAN+rVV10": 3.13, "PBEsol": 3.32, "RPBE": 2.81}, {"member": "S", "r²SCAN": 2.96, "r²SCAN+rVV10": 3.04, "PBEsol": 3.14, "RPBE": 2.75}, {"member": "Cl", "r²SCAN": 3.42, "r²SCAN+rVV10": 3.49, "PBEsol": 3.51, "RPBE": 3.2}, {"member": "Ar", "note": "Its own record lists a doubt.", "r²SCAN": 3.69, "r²SCAN+rVV10": 3.8, "PBEsol": 3.99, "RPBE": 3.41}, {"member": "Br", "r²SCAN": 3.68, "r²SCAN+rVV10": 3.79, "PBEsol": 4.0, "RPBE": 3.43}, {"member": "I", "note": "In the lowest interstitial at least one of the host's atoms has left its own site, which may take a high barrier. The values assume that such an atom stays near, though it may go off altogether and leave the guest with a vacancy. Its own record lists a doubt.", "r²SCAN": 3.99, "r²SCAN+rVV10": 4.1, "PBEsol": 4.26, "RPBE": 3.66}], "agreement": {"margin": 0.03, "all methods": {"on_each_member's_sign": {"agree": 13, "disagree": 0}, "on_each_pair's_order": {"agree": 74, "disagree": 1, "too_close_to_tell": 3}}, "r²SCAN+rVV10 against r²SCAN": {"on_each_member's_sign": {"agree": 13, "disagree": 0}, "on_each_pair's_order": {"agree": 77, "disagree": 0, "too_close_to_tell": 1}, "mean_difference": 0.0546, "mean_absolute_difference_as_percent_of_the_mean_size": 2.8, "mean_absolute_difference_in_changes_between_members_as_percent_of_their_mean_size": 3.2}, "PBEsol against r²SCAN": {"on_each_member's_sign": {"agree": 13, "disagree": 0}, "on_each_pair's_order": {"agree": 76, "disagree": 0, "too_close_to_tell": 2}, "mean_difference": 0.1, "mean_absolute_difference_as_percent_of_the_mean_size": 7.6, "mean_absolute_difference_in_changes_between_members_as_percent_of_their_mean_size": 11.2}, "RPBE against r²SCAN": {"on_each_member's_sign": {"agree": 13, "disagree": 0}, "on_each_pair's_order": {"agree": 75, "disagree": 1, "too_close_to_tell": 2}, "mean_difference": -0.151, "mean_absolute_difference_as_percent_of_the_mean_size": 7.5, "mean_absolute_difference_in_changes_between_members_as_percent_of_their_mean_size": 7.6}}}]}